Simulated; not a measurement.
{"series": "Single impacts of an atom at 25 eV on a monolayer of WS₂, along the normal, aimed at a point 0.1 Å from the highest W atom", "what_changes": "the projectile", "about": "These values are gathered from the members' own records, and the series may have further members that aren't given here. A pair of members is compared in the methods that have both. The methods disagree on it if two put it in opposite orders, each by more than any stated margin, and it's otherwise too close to tell if one is within that margin. Signs are counted likewise. A percentage is null where the mean size is within the margin. Agreement between methods doesn't show that they're right.", "quantities": [{"quantity": "the share of its energy that the projectile takes away, in %", "methods_and_checks": ["Each value is from one trajectory of a neutral atom into a slab at rest, by Born–Oppenheimer dynamics in VASP in the functional that is named. It hasn't been checked against measurements. The periodic cells are small, which can change what leaves and the damage. Such cells were tested against much larger ones with Ar, on a learned potential. Where either cell lost an atom off its top, both lost as many in about 70%. The counts of broken bonds differed by 28% of their mean. Bonds are judged by distance."], "members": [{"member": "H", "note": "In r²SCAN: The H is reflected, and keeps 24.46 eV (97.8% of its energy). Nothing else leaves within 75 fs. No bond is left broken or new. Its own record lists a doubt.", "r²SCAN": 97.8}, {"member": "F", "note": "In r²SCAN: The F is reflected, and keeps 10.75 eV (43.0% of its energy). Nothing else leaves within 702 fs. No bond is left broken or new. Its own record lists a doubt.", "r²SCAN": 43.0}, {"member": "Cl", "note": "In r²SCAN: The Cl is reflected, and keeps 4.85 eV (19.4% of its energy). Nothing else leaves within 701 fs. No bond is left broken or new. Its own record lists a doubt.", "r²SCAN": 19.4}, {"member": "Ar", "note": "In r²SCAN: The Ar is reflected, and keeps 6.78 eV (27.1% of its energy). Nothing else leaves within 703 fs. An atom was still fast at the end, so the slab wasn't relaxed. Its own record lists a doubt.", "r²SCAN": 27.1}]}, {"quantity": "the projectile's greatest depth beneath the host's highest atom, in Å", "methods_and_checks": ["Each value is from one trajectory of a neutral atom into a slab at rest, by Born–Oppenheimer dynamics in VASP in the functional that is named. It hasn't been checked against measurements."], "members": [{"member": "H", "note": "Its own record lists a doubt.", "r²SCAN": 0.75}, {"member": "F", "note": "Its own record lists a doubt.", "r²SCAN": 0.29}, {"member": "Cl", "note": "Its own record lists a doubt.", "r²SCAN": -0.03}, {"member": "Ar", "note": "Its own record lists a doubt.", "r²SCAN": -0.22}]}, {"quantity": "the greatest kinetic energy of any of the slab's atoms, in eV", "methods_and_checks": ["Each value is from one trajectory of a neutral atom into a slab at rest, by Born–Oppenheimer dynamics in VASP in the functional that is named. It hasn't been checked against measurements."], "members": [{"member": "H", "note": "Its own record lists a doubt.", "r²SCAN": 0.54}, {"member": "F", "note": "Its own record lists a doubt.", "r²SCAN": 5.58}, {"member": "Cl", "note": "Its own record lists a doubt.", "r²SCAN": 4.4}, {"member": "Ar", "note": "Its own record lists a doubt.", "r²SCAN": 4.03}]}, {"quantity": "the potential energy at the step with the greatest force on the projectile, in eV", "methods_and_checks": ["Single points in VASP on structures from one r²SCAN trajectory for each member, counted from the slab at rest and the projectile far away. All the methods share those structures, and what an impact leaves is partly chance, so their agreement doesn't make a jump between members a trend. No such energy has been checked against a measurement."], "members": [{"member": "H", "note": "Its own record lists a doubt.", "r²SCAN": 24.43, "r²SCAN+rVV10": 24.41, "PBEsol": 24.35, "RPBE": 24.85}, {"member": "F", "note": "Its own record lists a doubt.", "r²SCAN": 20.88, "r²SCAN+rVV10": 20.77, "PBEsol": 19.74, "RPBE": 21.52}, {"member": "Cl", "note": "Its own record lists a doubt.", "r²SCAN": 18.63, "r²SCAN+rVV10": 18.42, "PBEsol": 17.0, "RPBE": 19.09}, {"member": "Ar", "note": "Its own record lists a doubt.", "r²SCAN": 18.36, "r²SCAN+rVV10": 18.16, "PBEsol": 16.94, "RPBE": 18.96}], "agreement": {"margin": 0.2, "all methods": {"on_each_member's_sign": {"agree": 4, "disagree": 0}, "on_each_pair's_order": {"agree": 5, "disagree": 0, "too_close_to_tell": 1}}, "r²SCAN+rVV10 against r²SCAN": {"on_each_member's_sign": {"agree": 4, "disagree": 0}, "on_each_pair's_order": {"agree": 6, "disagree": 0}, "mean_difference": -0.135, "mean_absolute_difference_as_percent_of_the_mean_size": 0.7, "mean_absolute_difference_in_changes_between_members_as_percent_of_their_mean_size": 3.2}, "PBEsol against r²SCAN": {"on_each_member's_sign": {"agree": 4, "disagree": 0}, "on_each_pair's_order": {"agree": 5, "disagree": 0, "too_close_to_tell": 1}, "mean_difference": -1.07, "mean_absolute_difference_as_percent_of_the_mean_size": 5.2, "mean_absolute_difference_in_changes_between_members_as_percent_of_their_mean_size": 24.1}, "RPBE against r²SCAN": {"on_each_member's_sign": {"agree": 4, "disagree": 0}, "on_each_pair's_order": {"agree": 5, "disagree": 0, "too_close_to_tell": 1}, "mean_difference": 0.53, "mean_absolute_difference_as_percent_of_the_mean_size": 2.6, "mean_absolute_difference_in_changes_between_members_as_percent_of_their_mean_size": 3.9}}}]}